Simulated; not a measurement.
{"material": "Im-3m W(100) on Pmn2₁ Cu₂HgSiS₄(110)", "family": "metals on semiconductors and insulators", "design": {"substrate": "Cu2HgSiS4", "film": "W", "fit": 1}, "method": "One abrupt interface between two stoichiometric slabs in vacuum, at 0 K, with the film strained to the substrate. Indices are on the axes of each space group's standard setting. Each crystal was relaxed beforehand in r²SCAN+rVV10 in VASP. The learned potential PET-MAD ranked its faces and endings, and with D3 chose the arrangement, and but for magnetic metals and some other magnets set the film's thinning and inner displacements and each slab's far face, which DFT holds as they are. r²SCAN+rVV10 in our DFT code (PAW, 480 eV, dipole correction) relaxed up to 6 Å on each side of the interface, and the same atoms of each slab alone, for up to three pairs of endings. The values are those of the pair with the highest work of separation less the cost of its two cuts, which is the potential's less what the bare slabs gain in DFT. Band edges are those of the unstrained bulk crystals in HSE06, plus any spin–orbit shift from r²SCAN in VASP, lined up by the atoms' potentials in each slab's middle, and followed to the interface along any field there.", "check_against_measurements": {"summary": "The barriers were compared with published measurements on 249 pairs, whatever face was measured and with a pair's two barriers related by its measured gap, and were 0.45 eV off for electrons and 0.53 for holes (root mean square), with the largest misses on wide gaps. Their differences between two substrates under one metal beat predicting none, though for electrons only narrowly without the gaps of over 5 eV, but those between two metals on one substrate didn't: they were 0.44 eV off against 0.38, though 70% of those measured at 0.2 eV or more had the right sign. The works were compared with those of 62 pairs, mostly from liquid drops on ceramics or glass and then raised by 28% (the median by which the solid metals' calculated surface energies exceed their liquids' measured surface tensions), and were 0.76 J/m² too high on average, most of all on nitrides, SiC and diamond, and their differences were worse than predicting none (1.04 against 0.54 J/m²). The dipole is unchecked. Where two metals' barriers were calculated to differ by 0.65 eV or more, the measured difference was typically a third of that, so a ranking of metals is the calculation's, and may not hold in real contacts. The 25 electron barriers that were calculated at 0.6 eV or less, with 1.5 eV or more for holes, were 0.5 eV too low on average. About a fifth of the library was added after this comparison: most of its magnets, ordered alloys and semimetals, every crystal of over 24 atoms, and those with Pr, Nd or a noble gas. Eleven electron barriers with those metals, seven of them Cr's, were then 0.77 eV off, or 0.43 without Cr on BN, which was 2.2 eV too low. Three more were stopped unfinished.", "properties": {"electron barrier": {"bar": "missed, with an error in a change of substrate of 0.63 eV, against a bar of 0.40 and 1.31 for predicting no change", "least_change_taken_as_resolved": "0.65 eV"}, "hole barrier": {"bar": "missed, with an error in a change of substrate of 0.80 eV, against a bar of 0.40 and 1.71 for predicting no change", "least_change_taken_as_resolved": "0.8 eV"}}, "failed": {"a barrier's change between two metals on one substrate": "an error of 0.44 eV, against a bar of 0.40 and 0.38 for predicting no change", "work of separation": "an error in a change of 1.04 J/m², against a bar of 0.45 and 0.54 for predicting no change"}}, "known_limit": "Against measurements of liquid metals on crystals with a gap, this method's works of separation did worse than predicting no change. They are those of ideal, clean faces, and can be many times the measured ones, above all on diamond, SiC and nitrides.", "warnings": ["Nothing tests how far the two crystals would react in time, or whether this interface could be grown. Other faces, endings or oxygen contents can give very different values."], "caution": "Some of these results are doubtful; see the notes after them.", "substrate": {"formula": "Cu2HgSiS4", "space_group": "Pmn2_1", "lattice_lengths_A": [7.58, 6.42, 6.249], "face": "(110)", "cells_in_the_ending": 1, "outer_planes_before_relaxing": "HgS, CuS at 0.4 Å, CuS at 1.2 Å, SiS at 1.7 Å", "on_the_relaxed_bare_face": "each element's outermost atom lies at a depth of 0.0 Å for S, 0.5 Å for Hg, 1.0 Å for Cu and 1.6 Å for Si", "hse06_gap_eV": 1.64, "r2scan_rvv10_gap_without_spin_orbit_coupling_eV": 0.74, "spin_orbit_coupling_included": true, "bare_ionisation_energy_eV": 5.7, "bare_electron_affinity_eV": 4.06}, "film": {"formula": "W", "space_group": "Im-3m", "lattice_lengths_A": [3.159, 3.159, 3.159], "face": "(100)", "cells_in_the_ending": 1, "outer_planes_before_relaxing": "W, W at 1.6 Å", "note": "The lattice lengths are the unstrained crystal's, and the bare levels the strained film's.", "bare_work_function_eV": 4.28}, "fit": "6 cells of W(100) on 1 of Cu₂HgSiS₄(110), with [001] along [001], in 62.1 Å² and 128 atoms; the film is strained by +4.8% and −1.1% in the plane and −1.1% along its normal", "values": {"electron_barrier_eV": 0.28, "hole_barrier_eV": 1.36, "work_of_separation_J_per_m2": 2.79, "shortest_distance_across_A": 2.34, "interface_dipole_eV": -0.06}, "standard_errors": {"electron_barrier_eV": 0.2, "hole_barrier_eV": 0.2, "interface_dipole_eV": 0.2}, "definitions": {"electron_barrier_eV": "The substrate's conduction edge less the Fermi level.", "hole_barrier_eV": "The Fermi level less the substrate's valence edge.", "work_of_separation_J_per_m2": "The energy to part the interface into two relaxed slabs, with the film still strained.", "shortest_distance_across_A": "The shortest distance between an atom of the substrate and one of the film.", "interface_dipole_eV": "How far joining raises the film's levels against the substrate's, from where a common vacuum level puts them.", "standard_errors": "Rough allowances for tied endings, a field in a slab, charge in r²SCAN's bands or a semimetal's gap on the k-mesh. They aren't statistical, and leave out the method's own error."}, "search": ["the learned potential PET-MAD, with D3's dispersion, relaxed 32 placings, and has a work of separation of 2.83 J/m² for this one", "Cu₂HgSiS₄ ends, before relaxing and in one cell of its face, in HgS, CuS at 0.4 Å, CuS at 1.2 Å, SiS at 1.7 Å"], "other_endings": [], "bonding": "shortest distance across 2.34 Å (W–S, the film's atom first); contacts within 1.17 times their covalent radii and 0.7 Å of both atoms' shortest: W–S 14.5 per nm² at 2.34–2.64 Å, W–Si 1.6 per nm² at 2.51 Å, W–Cu 16.1 per nm² at 2.59–3.03 Å, W–Hg 6.4 per nm² at 2.88–2.97 Å", "structure": {"cell_A": [[6.249, 0.0, 0.0], [0.0, 9.933, 0.0], [0.0, 0.0, 50.4]], "symbols": "Hg S Cu S Cu S Si S S Si S Cu S Cu S Hg Hg S Cu S Cu S Si S S Si S Cu S Cu S Hg Hg S Cu S Cu S Si S S Si S Cu S Cu S Hg Hg S Cu S Cu S Si S S Si S Cu S Cu S Hg Hg S Cu S Cu S Si S S Si S Cu S Cu S Hg W W W W W W W W W W W W W W W W W W W W W W W W W W W W W W W W W W W W W W W W W W W W W W W W", "substrate_atoms": 80, "positions_from_the_learned_potential_A": [[0.29, 6.78, 8.04], [2.65, 6.35, 7.53], [3.24, 8.27, 8.52], [5.32, 8.93, 8.02], [0.27, 3.07, 9.32], [2.36, 3.08, 8.64], [3.09, 4.98, 9.12], [5.25, 4.91, 9.22], [2.05, 9.69, 9.73], [6.17, 9.51, 9.89], [5.31, 1.48, 10.27], [3.02, 1.75, 10.34], [2.29, 5.67, 11.02], [0.01, 5.9, 11.04], [5.7, 8.1, 11.46], [3.15, 8.06, 11.48], [0.06, 2.35, 12.49], [2.58, 2.3, 12.5], [3.13, 4.49, 12.79], [5.4, 4.72, 12.86], [0.01, 8.82, 13.54], [2.28, 8.92, 13.76], [3.1, 0.94, 14.07], [5.23, 0.81, 14.22], [2.11, 5.47, 14.58], [6.22, 5.34, 14.73], [5.4, 7.29, 15.04], [3.13, 7.4, 15.26], [2.28, 1.57, 15.94], [0.01, 1.8, 16.01], [5.7, 4.0, 16.32], [3.17, 3.95, 16.38], [0.04, 8.12, 17.32], [2.58, 8.07, 17.38], [3.13, 0.34, 17.69], [5.4, 0.57, 17.76], [0.01, 4.67, 18.44], [2.28, 4.77, 18.66], [3.1, 6.73, 18.97], [5.23, 6.6, 19.12], [2.11, 1.32, 19.48], [6.22, 1.19, 19.63], [5.4, 3.14, 19.94], [3.13, 3.25, 20.16], [2.28, 7.35, 20.84], [0.01, 7.58, 20.91], [5.7, 9.78, 21.22], [3.17, 9.74, 21.27], [0.04, 3.97, 22.22], [2.58, 3.92, 22.28], [3.13, 6.12, 22.59], [5.4, 6.35, 22.66], [0.01, 0.52, 23.34], [2.28, 0.63, 23.56], [3.1, 2.58, 23.86], [5.23, 2.45, 24.01], [2.11, 7.11, 24.38], [6.22, 6.98, 24.53], [5.4, 8.93, 24.84], [3.13, 9.03, 25.06], [2.28, 3.2, 25.74], [0.01, 3.43, 25.81], [5.76, 5.64, 26.1], [3.34, 5.44, 25.78], [6.23, 0.27, 27.0], [2.55, 9.81, 27.19], [3.07, 2.09, 27.82], [5.34, 2.55, 27.78], [0.13, 6.63, 28.05], [2.36, 6.25, 27.95], [3.16, 8.11, 28.39], [5.25, 8.48, 28.76], [1.94, 3.31, 29.54], [5.97, 3.33, 29.81], [5.33, 5.41, 29.75], [3.49, 4.4, 30.83], [2.26, 7.91, 30.36], [0.05, 7.75, 30.74], [0.48, 0.91, 31.21], [3.66, 0.99, 30.17], [0.44, 1.07, 42.87], [5.12, 9.35, 41.53], [0.43, 1.07, 39.88], [5.11, 9.35, 38.37], [0.43, 1.08, 36.79], [5.13, 9.35, 35.28], [0.44, 1.07, 33.71], [5.18, 2.64, 32.1], [0.44, 7.7, 42.87], [5.12, 6.04, 41.53], [0.43, 7.7, 39.88], [5.11, 6.04, 38.37], [0.43, 7.69, 36.77], [5.11, 6.03, 35.24], [0.41, 7.7, 33.61], [4.99, 9.45, 32.26], [0.44, 4.38, 42.87], [5.12, 2.73, 41.53], [0.43, 4.38, 39.88], [5.11, 2.73, 38.37], [0.43, 4.39, 36.75], [5.12, 2.75, 35.24], [0.43, 4.37, 33.56], [5.13, 5.94, 32.17], [3.56, 1.07, 42.87], [1.99, 9.35, 41.53], [3.55, 1.07, 39.88], [1.99, 9.35, 38.37], [3.55, 1.08, 36.79], [1.98, 9.34, 35.26], [3.55, 1.13, 33.73], [1.98, 2.69, 32.09], [3.56, 7.7, 42.87], [1.99, 6.04, 41.53], [3.55, 7.7, 39.88], [1.99, 6.04, 38.37], [3.55, 7.69, 36.78], [1.98, 6.03, 35.23], [3.57, 7.65, 33.7], [2.17, 9.36, 32.21], [3.56, 4.38, 42.87], [1.99, 2.73, 41.53], [3.55, 4.38, 39.88], [1.99, 2.73, 38.37], [3.55, 4.39, 36.77], [1.99, 2.74, 35.25], [3.53, 4.37, 33.58], [2.02, 6.25, 32.16]], "relaxed_positions_A": [[0.29, 6.78, 8.04], [2.65, 6.35, 7.53], [3.24, 8.27, 8.52], [5.32, 8.93, 8.02], [0.27, 3.07, 9.32], [2.36, 3.08, 8.64], [3.09, 4.98, 9.12], [5.25, 4.91, 9.22], [2.05, 9.69, 9.73], [6.17, 9.51, 9.89], [5.31, 1.48, 10.27], [3.02, 1.75, 10.34], [2.29, 5.67, 11.02], [0.01, 5.9, 11.04], [5.7, 8.1, 11.46], [3.15, 8.06, 11.48], [0.06, 2.35, 12.49], [2.58, 2.3, 12.5], [3.13, 4.49, 12.79], [5.4, 4.72, 12.86], [0.01, 8.82, 13.54], [2.28, 8.92, 13.76], [3.1, 0.94, 14.07], [5.23, 0.81, 14.22], [2.11, 5.47, 14.58], [6.22, 5.34, 14.73], [5.4, 7.29, 15.04], [3.13, 7.4, 15.26], [2.28, 1.57, 15.94], [0.01, 1.8, 16.01], [5.7, 4.0, 16.32], [3.17, 3.95, 16.38], [0.04, 8.12, 17.32], [2.58, 8.07, 17.38], [3.13, 0.34, 17.69], [5.4, 0.57, 17.76], [0.01, 4.67, 18.44], [2.28, 4.77, 18.66], [3.1, 6.73, 18.97], [5.23, 6.6, 19.12], [2.11, 1.32, 19.48], [6.22, 1.19, 19.63], [5.4, 3.14, 19.94], [3.13, 3.25, 20.16], [2.28, 7.35, 20.84], [0.01, 7.58, 20.91], [5.7, 9.78, 21.22], [3.17, 9.74, 21.27], [0.04, 3.97, 22.22], [2.58, 3.92, 22.28], [3.13, 6.12, 22.59], [5.4, 6.35, 22.66], [0.01, 0.52, 23.34], [2.28, 0.63, 23.56], [3.1, 2.58, 23.86], [5.23, 2.45, 24.01], [2.11, 7.11, 24.38], [6.22, 6.98, 24.53], [5.4, 8.93, 24.84], [3.13, 9.03, 25.06], [2.28, 3.2, 25.74], [0.01, 3.43, 25.81], [5.76, 5.64, 26.1], [3.34, 5.44, 25.8], [6.25, 0.24, 27.05], [2.57, 9.81, 27.21], [3.09, 2.12, 27.83], [5.35, 2.53, 27.76], [0.1, 6.61, 28.07], [2.34, 6.26, 27.94], [3.14, 8.11, 28.42], [5.23, 8.49, 28.83], [1.95, 3.26, 29.58], [5.95, 3.31, 29.82], [5.29, 5.37, 29.72], [3.45, 4.41, 30.85], [2.25, 7.88, 30.38], [0.06, 7.69, 30.74], [0.5, 0.9, 31.28], [3.68, 1.0, 30.3], [0.47, 1.04, 42.9], [5.15, 9.32, 41.55], [0.46, 1.04, 39.91], [5.15, 9.32, 38.39], [0.46, 1.05, 36.82], [5.15, 9.32, 35.31], [0.46, 1.04, 33.77], [5.24, 2.66, 32.14], [0.47, 7.67, 42.9], [5.15, 6.01, 41.55], [0.46, 7.67, 39.91], [5.15, 6.01, 38.39], [0.46, 7.66, 36.8], [5.15, 5.98, 35.27], [0.44, 7.66, 33.68], [5.05, 9.38, 32.3], [0.47, 4.35, 42.9], [5.15, 2.7, 41.55], [0.46, 4.35, 39.91], [5.15, 2.7, 38.39], [0.47, 4.36, 36.79], [5.15, 2.72, 35.27], [0.48, 4.34, 33.62], [5.2, 5.85, 32.18], [3.6, 1.04, 42.9], [2.03, 9.32, 41.55], [3.59, 1.04, 39.91], [2.03, 9.32, 38.39], [3.59, 1.05, 36.82], [2.03, 9.31, 35.29], [3.58, 1.09, 33.75], [2.03, 2.65, 32.14], [3.6, 7.67, 42.9], [2.03, 6.01, 41.55], [3.59, 7.67, 39.91], [2.03, 6.01, 38.39], [3.59, 7.66, 36.81], [2.03, 6.0, 35.26], [3.61, 7.63, 33.73], [2.14, 9.29, 32.24], [3.6, 4.35, 42.9], [2.03, 2.7, 41.55], [3.59, 4.35, 39.91], [2.03, 2.7, 38.39], [3.59, 4.36, 36.8], [2.03, 2.72, 35.28], [3.57, 4.34, 33.62], [2.06, 6.27, 32.19]], "largest_force_eV_per_A": 0.037}, "notes_on_the_results": {"warnings": ["The Fermi level has reached r²SCAN's own conduction band, whose carriers hold it back, so the barriers are less sure. The edges are read just behind the relaxed atoms.", "The joined cell has rearranged, moving an atom of Cu in Cu₂HgSiS₄ by 1.5 Å, and another search could end elsewhere.", "The crystals have begun to react or mix, and the values include that. These atoms have lost at least half of their shortest bonds to their own crystal, and are bonded to the other: 1 S of Cu₂HgSiS₄ (from Cu to W)."]}, "run_times": ["structure search with the learned potential PET-MAD and D3 (128 atoms): 184 s on 16 vCPUs (Intel Xeon).", "r²SCAN+rVV10 potentials and edges of a bulk crystal in our DFT code (16 atoms): 8 s on 16 vCPUs (AMD EPYC).", "HSE06 band edges of a bulk crystal in our DFT code (16 atoms): 9 s on 16 vCPUs (AMD EPYC).", "r²SCAN+rVV10 relaxation of a slab in our DFT code, 3 runs (48 to 128 atoms): 81 to 783 s each on 16 vCPUs (AMD EPYC, Intel Xeon).", "r²SCAN+rVV10 single point of a slab in our DFT code (128 atoms): 180 s on 60 vCPUs (Intel Xeon).", "r²SCAN+rVV10 single point of a slab in our DFT code, 2 runs (48 to 80 atoms): 65 to 113 s each on 16 vCPUs (AMD EPYC)."]}